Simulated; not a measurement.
{"subject": "Diffusion of Mo in place of Al, with one Al vacancy, along the Σ5 (310)[001] symmetric tilt boundary of Al3Sc (L12)", "series": ["Vacancies, alone or with a guest, diffusing along the Σ5 (310)[001] symmetric tilt boundary of Al3Sc (L12), in which the moving element changes", "Diffusion of Mo in place of Al, with one Al vacancy, along grain boundaries of Al3Sc (L12), in which the boundary changes"], "method": "Plane-wave PAW r²SCAN, at a cutoff of 450 eV, with no spin–orbit coupling, zero-point energy, tunnelling or entropy. The periodic cell has 176 sites and one defect, 8.2 Å from its images. Its size is fixed, as are the atoms at its second boundary, 14.6 Å away. The perfect crystal's cell has 108 sites, and meshes that are about as dense. A learned potential proposed the defect's forms and the hops between them, some of several atoms at once, within about 4.5 Å of the boundary. An optimiser of ours then relaxed on r²SCAN's forces the forms that might be lowest, and the forms and saddles of the lowest routes, aiming at 0.03 eV/Å, on 4 k-points and with a Gaussian smearing of 0.25 eV. Those runs had no spin. It passed by those of the host's hops that the potential, corrected by the case's DFT results, put about 0.3 eV or more under their route's top. Hops in which atoms pass from site to site in a ring round the cell, or that take an antisite about half its width from the rest of the defect, were left out. Each relaxed hop was traced from end to end, in steps that move no atom by more than about 1 Å, so a short one may have no points but its ends and its top. No frequencies were calculated. Each energy is a single point on 19 k-points, with a search for lower electronic states, extrapolated from a smearing of 0.15 eV. There the program solves a few k-points and interpolates to the rest, and the search's trials take a coarser mesh. The other methods are such single points on r²SCAN's deciding structures, on 19 k-points, scaled to their own volume of Al3Sc: PBEsol (300 eV, lengths × 0.9961) and RPBE (300 eV, lengths × 1.0128). Lengths, charges and moments are r²SCAN's. A route is a chain of hops that carries Mo on without end, at least partly along the named direction, and its migration barrier is its highest point over that defect's lowest form. A guest and its vacancy or extra atom travel together, within about half the cell's width, so routes on which they part are left out. Of the host's atoms only Al was sent from site to site, so forms and routes with antisites weren't sought, though any that turned up count. They could raise or lower the barrier. Each migration barrier counts from the lowest state in its own cell, so where the boundary binds the mover it can have a higher one than the crystal and still carry more.", "known_errors": "In random cases without a gap, a second search, twice as hard and on another potential, changed the easiest direction's value by 0.03 eV on average (2% of the mean value), and by over 0.1 eV in 4 of 32, and the other direction's by 0.02 eV on average (1% of the mean value), and by over 0.1 eV in 3 of 32. In tests, mostly of metals' grain boundaries, a new search in a cell of about twice the area changed the easiest direction's value by 0.15 eV on average (8% of the mean value), and by over 0.1 eV in 7 of 12, and the other direction's by 0.13 eV on average (6% of the mean value), and by over 0.1 eV in 3 of 11. One ordered boundary or interface at 0 K isn't a real one, which is more disordered and has many routes. ", "lab_check": "Too few measurements could be compared to pass or fail our migration barriers in conducting compounds. The mean error of r²SCAN was 1.56 eV for 3 loosely measured activation energies of guests in films of TiN (205% of their size, with all of ours too high). Such measurements disagree widely, and a film may have open gaps between its grains.", "clean_boundary": {"method": "r²SCAN", "crystal": "L12", "sigma": 5, "disorientation_deg": 36.87, "energy_J_m2": 0.948, "excess_volume_A": 0.36, "work_of_separation_J_m2": 2.34, "roomiest_hole_radius_A": 2.33, "roomiest_hole_radius_in_the_bulk_A": 2.04, "repeat_in_coincidence_cells": 1, "found_by": "A search of 14,203 trials on interatomic potentials, ranked by the learned PET-MAD, varied the grains' slide, the boundary's number of atoms and its repeat, at the crystal's composition. r²SCAN relaxed the lowest candidates, and this is the lowest of those that ended soundly, or the simplest that ties with it."}, "in_the_perfect_crystal": [{"defect": "Mo in place of Al, with one Al vacancy", "searched": {"PET-MAD": {"starts": 30, "forms": 9, "paths": 18}, "r²SCAN": {"forms": 2, "paths": 1}}, "forms": [{"form": "A", "Mo": {"neighbours_A": {"Al": [2.78, 2.78, 2.8, 2.8, 2.8, 2.8, 2.81, 2.81], "Sc": [2.88, 2.88, 2.94, 2.94]}, "next_atom_beyond_those_A": 4.08, "Voronoi_volume_A3": 16.1, "from_the_nearest_Al_site_A": 0.03, "Bader_charge_e": -1.27}, "emptiest_Al_site_before_it_was_emptied": {"neighbours_A": {"Sc": [2.89, 2.89, 2.89, 2.89], "Al": [2.89, 2.89, 2.89, 2.89, 2.89, 2.89, 2.89, 2.89]}, "next_atom_beyond_those_A": 4.09, "Voronoi_volume_A3": 17.1}, "nearest_atom_to_that_site_now_A": 2.86, "Mo_to_that_A": 4.06, "over_the_lowest_form_eV": {"r²SCAN": 0.0}}, {"form": "B", "Mo": {"neighbours_A": {"Al": [2.77, 2.77, 2.79, 2.8, 2.8, 2.8, 2.81], "Sc": [2.9, 2.9, 2.9, 2.9]}, "next_atom_beyond_those_A": 4.06, "Voronoi_volume_A3": 17.3, "from_the_nearest_Al_site_A": 0.02, "Bader_charge_e": -1.2}, "emptiest_Al_site_before_it_was_emptied": {"neighbours_A": {"Sc": [2.89, 2.89, 2.89, 2.89], "Al": [2.89, 2.89, 2.89, 2.89, 2.89, 2.89, 2.89, 2.89]}, "next_atom_beyond_those_A": 4.09, "Voronoi_volume_A3": 17.1}, "nearest_atom_to_that_site_now_A": 2.8, "Mo_to_that_A": 2.89, "over_the_lowest_form_eV": {"r²SCAN": 0.7}}], "main_hops": [{"hop": 1, "between_forms": ["B", "B"], "atoms_that_move_A": [["Mo", 2.89]], "Mo_at_the_top": {"neighbours_A": {"Al": [2.52, 2.52, 2.84, 2.84], "Sc": [2.76, 2.77]}, "next_atom_beyond_those_A": 3.33, "Voronoi_volume_A3": 20.9, "Bader_charge_e": -1.46}, "top_over_its_two_ends_eV": {"r²SCAN": [1.34, 1.34]}, "top_over_the_lowest_form_eV": {"r²SCAN": 2.04}}], "lowest_route_in_any_direction": {"hops_in_a_repeat": 6, "repeat_A": 4.09, "highest_hop": 1, "migration_barrier_eV": {"r²SCAN": 2.04, "PBEsol": 1.96, "RPBE": 1.91}}}], "at_the_boundary": [{"defect": "Mo in place of Al, with one Al vacancy", "searched": {"PET-MAD": {"starts": 292, "forms": 303, "paths": 388}, "r²SCAN": {"forms": 34, "paths": 25, "further_tops_looked_at": 3}}, "forms": [{"form": "A", "Mo": {"height_A": 1.07, "neighbours_A": {"Al": [2.55, 2.62, 2.62, 2.64, 2.69, 2.69, 2.71, 2.73], "Sc": [3.05, 3.05]}, "next_atom_beyond_those_A": 3.7, "Voronoi_volume_A3": 15.6, "from_the_nearest_Al_site_A": 0.21}, "emptiest_Al_site_before_it_was_emptied": {"height_A": 0.86, "neighbours_A": {"Al": [2.65, 2.7, 2.72, 2.72, 2.72, 2.76, 2.82, 2.82], "Sc": [3.01, 3.01]}, "next_atom_beyond_those_A": 3.91, "Voronoi_volume_A3": 16.8}, "nearest_atom_to_that_site_now_A": 2.59, "Mo_to_that_A": 4.09, "over_the_lowest_form_eV": {"r²SCAN": 0.0}}, {"form": "B", "Mo": {"height_A": 1.03, "neighbours_A": {"Al": [2.57, 2.6, 2.62, 2.63, 2.68, 2.69, 2.72], "Sc": [2.96, 3.07]}, "next_atom_beyond_those_A": 3.73, "Voronoi_volume_A3": 17.0, "from_the_nearest_Al_site_A": 0.17}, "emptiest_Al_site_before_it_was_emptied": {"height_A": 1.24, "neighbours_A": {"Al": [2.75, 2.75, 2.82, 2.82, 2.92, 2.93, 2.94, 2.94, 3.5], "Sc": [2.9, 2.9, 3.22]}, "next_atom_beyond_those_A": 4.06, "Voronoi_volume_A3": 18.1}, "nearest_atom_to_that_site_now_A": 2.57, "Mo_to_that_A": 2.85, "over_the_lowest_form_eV": {"r²SCAN": 1.36}}, {"form": "C", "Mo": {"height_A": 1.15, "neighbours_A": {"Al": [2.63, 2.66, 2.67, 2.76, 2.81, 2.84, 2.9, 3.21], "Sc": [2.88, 3.01, 3.18]}, "next_atom_beyond_those_A": 3.94, "Voronoi_volume_A3": 17.7, "from_the_nearest_Al_site_A": 0.14}, "emptiest_Al_site_before_it_was_emptied": {"height_A": 0.86, "neighbours_A": {"Al": [2.65, 2.7, 2.72, 2.72, 2.72, 2.76, 2.82, 2.82], "Sc": [3.01, 3.01]}, "next_atom_beyond_those_A": 3.91, "Voronoi_volume_A3": 16.8}, "nearest_atom_to_that_site_now_A": 2.49, "Mo_to_that_A": 2.86, "over_the_lowest_form_eV": {"r²SCAN": 1.57}}, {"form": "D", "Mo": {"height_A": 1.43, "neighbours_A": {"Al": [2.74, 2.82, 2.84, 2.85, 2.86, 2.89], "Sc": [2.89, 2.92, 2.93, 2.94]}, "next_atom_beyond_those_A": 3.84, "Voronoi_volume_A3": 19.4, "from_the_nearest_Al_site_A": 0.46}, "emptiest_Al_site_before_it_was_emptied": {"height_A": 0.65, "neighbours_A": {"Al": [2.54, 2.76, 2.78, 2.78, 2.92, 2.92], "Sc": [2.89, 2.89, 3.2, 3.2]}, "next_atom_beyond_those_A": 3.94, "Voronoi_volume_A3": 18.7}, "nearest_atom_to_that_site_now_A": 1.86, "Mo_to_that_A": 2.09, "host_atoms_well_off_their_sites": 1, "over_the_lowest_form_eV": {"r²SCAN": 3.16}}, {"form": "E", "Mo": {"height_A": 0.62, "neighbours_A": {"Al": [2.55, 2.63, 2.74, 2.74, 2.74, 2.75], "Sc": [2.86, 2.94, 3.21, 3.23]}, "next_atom_beyond_those_A": 3.73, "Voronoi_volume_A3": 17.6, "from_the_nearest_Al_site_A": 0.14}, "emptiest_Al_site_before_it_was_emptied": {"height_A": 3.56, "neighbours_A": {"Al": [2.71, 2.71, 2.87, 2.87, 2.88, 2.88, 2.95, 2.95], "Sc": [2.88, 2.92, 2.92, 3.04]}, "next_atom_beyond_those_A": 4.09, "Voronoi_volume_A3": 16.9}, "nearest_atom_to_that_site_now_A": 2.47, "Mo_to_that_A": 4.74, "over_the_lowest_form_eV": {"r²SCAN": 3.2}}, {"form": "F", "Mo": {"height_A": 0.49, "neighbours_A": {"Al": [2.68, 2.77, 2.77, 2.77, 2.77], "Sc": [2.92, 2.95, 3.08, 3.08]}, "next_atom_beyond_those_A": 3.72, "Voronoi_volume_A3": 20.7, "from_the_nearest_Al_site_A": 0.17, "moment_muB": 1.04}, "emptiest_Al_site_before_it_was_emptied": {"height_A": 1.88, "neighbours_A": {"Al": [2.54, 2.71, 2.71, 2.72, 2.73, 3.15], "Sc": [2.87, 2.87, 2.95, 2.95]}, "next_atom_beyond_those_A": 3.81, "Voronoi_volume_A3": 17.0}, "nearest_atom_to_that_site_now_A": 2.39, "Mo_to_that_A": 2.39, "over_the_lowest_form_eV": {"r²SCAN": 3.29}}], "main_hops": [{"hop": 1, "between_forms": ["B", "C"], "atoms_that_move_A": [["Mo", 2.9]], "Mo_at_the_top": {"height_A": 0.77, "neighbours_A": {"Al": [2.54, 2.61, 2.65, 2.71, 2.91, 3.12], "Sc": [2.94]}, "next_atom_beyond_those_A": 3.22, "Voronoi_volume_A3": 20.2, "moment_muB": 0.53}, "top_over_its_two_ends_eV": {"r²SCAN": [1.51, 1.3]}, "top_over_the_lowest_form_eV": {"r²SCAN": 2.87}}, {"hop": 2, "between_forms": ["F", "D"], "atoms_that_move_A": [["Mo", 1.93], ["Al", 1.3]], "Mo_at_the_top": {"height_A": 0.51, "neighbours_A": {"Al": [2.72, 3.04, 3.06, 3.37, 3.38, 3.45], "Sc": [2.86, 2.88, 3.16, 3.2]}, "next_atom_beyond_those_A": 3.49, "Voronoi_volume_A3": 22.2, "moment_muB": 1.34}, "top_over_its_two_ends_eV": {"r²SCAN": [0.5, 0.62]}, "top_over_the_lowest_form_eV": {"r²SCAN": 3.79}}, {"hop": 3, "between_forms": ["E", "F"], "atoms_that_move_A": [["Al", 2.54]], "Al_at_the_top": {"height_A": 2.77, "neighbours_A": {"Al": [2.56, 2.6, 2.97, 3.01, 3.12], "Sc": [2.73, 2.82]}, "next_atom_beyond_those_A": 3.3, "Voronoi_volume_A3": 20.6, "moment_muB": 0.01}, "top_over_its_two_ends_eV": {"r²SCAN": [0.84, 0.75]}, "top_over_the_lowest_form_eV": {"r²SCAN": 4.03}}], "lowest_route_along_[001]": {"hops_in_a_repeat": 8, "repeat_A": {"[001]": 4.09, "[1-30]": 0.0}, "highest_hop": 1, "migration_barrier_eV": {"r²SCAN": 2.87, "PBEsol": 2.72, "RPBE": 2.6}}, "lowest_route_along_[1-30]": {"hops_in_a_repeat": 39, "repeat_A": {"[001]": 0.0, "[1-30]": 12.92}, "highest_hop": 3, "migration_barrier_eV": {"r²SCAN": 4.03, "PBEsol": 3.79, "RPBE": 3.6}}}], "result": {"in the perfect crystal": {"migration_barrier_eV": {"r²SCAN": 2.04, "PBEsol": 1.96, "RPBE": 1.91}}, "along [001]": {"migration_barrier_eV": {"r²SCAN": 2.87, "PBEsol": 2.72, "RPBE": 2.6}}, "along [1-30]": {"migration_barrier_eV": {"r²SCAN": 4.03, "PBEsol": 3.79, "RPBE": 3.6}}, "segregation_energy_eV_negative_if_bound": {"r²SCAN": -2.63, "PBEsol": -2.52, "RPBE": -2.29}, "easiest_top_over_the_lowest_state_in_the_perfect_crystal_eV": {"r²SCAN": 0.24, "PBEsol": 0.2, "RPBE": 0.31}, "easiest_direction_less_the_perfect_crystal_eV": {"r²SCAN": 0.83, "PBEsol": 0.76, "RPBE": 0.69}, "agreement": "The methods agree on the sign. In r²SCAN, PBEsol and RPBE the migration barrier is higher along the boundary. They span 0.14 eV, or 17% of the largest.", "with_the_segregation_energy_counted": {"about": "That difference plus the segregation energy is the change in the activation energy of the flux that this defect carries, while it's dilute and in equilibrium with the perfect crystal. A strongly bound one soon fills its sites, and then gains less. Another defect may carry more.", "easiest_direction_less_the_perfect_crystal_eV": {"r²SCAN": -1.8, "PBEsol": -1.76, "RPBE": -1.6}, "agreement": "The methods agree on the sign. In r²SCAN, PBEsol and RPBE that flux has a lower activation energy along the boundary. They span 0.20 eV, or 11% of the largest."}, "log10_rates": {"about": "The common logarithm of (kT/h) exp(−E/kT), per second, with that migration barrier as E. The prefactor is assumed, and entropies and correlation are left out, so it may be off by a few powers of ten. It's for a defect that is already there.", "at_100_C": {"easiest direction": {"r²SCAN": -25.9, "PBEsol": -23.8, "RPBE": -22.2, "spread": 3.7}, "perfect crystal": {"r²SCAN": -14.7, "PBEsol": -13.6, "RPBE": -12.9, "spread": 1.8}}, "at_400_C": {"easiest direction": {"r²SCAN": -8.3, "PBEsol": -7.2, "RPBE": -6.3, "spread": 2.0}, "perfect crystal": {"r²SCAN": -2.1, "PBEsol": -1.5, "RPBE": -1.2, "spread": 0.9}}}}, "structures": {"of": "Mo in place of Al, with one Al vacancy, at the boundary, relaxed in r²SCAN", "cell_A": [[8.1732, 0.0, 0.0], [4.0866, 12.923, 0.0], [0.0, 0.0, 29.1493]], "boundary_at_z_A": 14.57, "symbols": "Sc Sc Sc Sc Sc Sc Al Al Al Al Al Al Al Al Al Al Al Al Al Al Al Al Al Al Sc Sc Sc Sc Sc Sc Sc Sc Sc Sc Sc Sc Sc Sc Sc Sc Sc Sc Sc Sc Sc Sc Sc Sc Sc Sc Sc Sc Sc Sc Sc Sc Sc Sc Sc Sc Sc Sc Al Al Al Al Al Al Al Al Al Al Al Al Al Al Al Al Al Al Al Al Al Al Al Al Al Al Al Al Al Al Al Al Al Al Al Al Al Al Al Al Al Al Al Al Al Al Al Al Al Al Al Al Al Al Al Al Al Al Al Al Al Al Al Al Al Al Al Al Al Al Al Al Al Al Al Al Al Al Al Al Al Al Al Al Al Al Al Al Al Al Al Al Al Al Al Al Al Al Al Al Al Al Al Al Al Al Al Al Al Al Al Al Mo", "lowest_form_A": [[3.06, 11.27, 1.95], [1.02, 10.69, 28.38], [1.02, 3.98, 28.72], [7.15, 11.27, 1.95], [5.11, 10.69, 28.38], [5.11, 3.98, 28.72], [3.06, 8.68, 0.65], [3.06, 2.18, 0.86], [1.02, 6.67, 1.2], [1.02, 0.28, 1.24], [3.06, 4.71, 1.86], [3.06, 8.88, 27.26], [3.06, 2.26, 27.37], [3.06, 12.73, 28.6], [3.06, 6.12, 28.77], [7.15, 8.68, 0.65], [7.15, 2.18, 0.86], [5.11, 6.67, 1.2], [5.11, 0.28, 1.24], [7.15, 4.71, 1.86], [7.15, 8.88, 27.26], [7.15, 2.26, 27.37], [7.15, 12.73, 28.6], [7.15, 6.12, 28.77], [3.06, 7.35, 3.22], [3.07, 3.51, 4.54], [3.07, 12.54, 5.8], [3.06, 8.65, 7.12], [3.06, 4.77, 8.43], [3.07, 0.88, 9.68], [3.06, 9.94, 10.92], [3.08, 6.02, 12.4], [3.06, 2.2, 13.81], [3.03, 9.0, 14.19], [1.02, 1.62, 16.49], [1.02, 5.6, 17.76], [1.02, 9.43, 19.09], [1.02, 0.4, 20.38], [1.02, 4.28, 21.66], [1.02, 8.15, 22.99], [1.02, 12.04, 24.24], [1.02, 2.97, 25.48], [1.02, 6.9, 26.94], [7.15, 7.35, 3.22], [7.15, 3.52, 4.54], [7.15, 12.54, 5.8], [7.15, 8.65, 7.12], [7.15, 4.77, 8.43], [7.14, 0.88, 9.68], [7.16, 9.94, 10.92], [7.14, 6.02, 12.4], [7.16, 2.2, 13.81], [7.18, 9.0, 14.19], [5.11, 1.63, 16.5], [5.11, 5.56, 17.78], [5.11, 9.43, 19.09], [5.11, 0.39, 20.36], [5.11, 4.29, 21.66], [5.11, 8.15, 22.98], [5.11, 12.04, 24.24], [5.11, 2.97, 25.48], [5.11, 6.9, 26.94], [1.02, 9.31, 2.44], [1.02, 2.92, 2.51], [3.07, 0.92, 3.26], [1.02, 11.91, 3.86], [1.02, 5.43, 3.86], [3.06, 9.94, 4.49], [1.02, 8.01, 5.15], [1.02, 1.56, 5.16], [3.06, 6.08, 5.82], [1.02, 10.59, 6.44], [1.02, 4.14, 6.48], [3.06, 2.19, 7.12], [1.02, 0.26, 7.75], [1.02, 6.71, 7.76], [3.06, 11.23, 8.39], [1.02, 9.28, 9.06], [1.02, 2.83, 9.08], [3.06, 7.35, 9.76], [1.02, 11.88, 10.36], [1.02, 5.46, 10.38], [3.06, 3.42, 11.03], [1.02, 1.47, 11.68], [1.02, 8.06, 11.78], [3.08, 12.44, 12.34], [1.02, 4.02, 12.7], [1.02, 10.64, 12.92], [1.02, 0.1, 14.08], [1.02, 6.76, 14.23], [1.02, 4.21, 15.24], [3.08, 6.26, 15.78], [3.07, 12.52, 15.79], [1.02, 8.26, 16.44], [3.06, 3.6, 17.0], [3.1, 10.07, 17.08], [1.02, 12.02, 17.88], [3.05, 1.02, 18.42], [3.07, 7.53, 18.38], [1.02, 2.99, 19.03], [3.06, 4.93, 19.7], [3.08, 11.38, 19.73], [1.02, 6.86, 20.37], [3.06, 2.34, 20.99], [3.06, 8.79, 21.03], [1.02, 10.73, 21.68], [3.06, 12.66, 22.3], [3.06, 6.22, 22.31], [1.02, 1.69, 22.94], [3.06, 3.64, 23.61], [3.06, 10.08, 23.64], [1.02, 5.57, 24.31], [3.07, 1.03, 24.87], [3.07, 7.46, 24.93], [1.02, 9.49, 25.59], [3.07, 11.4, 26.22], [3.06, 4.86, 26.34], [1.02, 0.45, 26.89], [5.11, 9.31, 2.44], [5.11, 2.92, 2.51], [7.15, 0.92, 3.26], [5.11, 11.9, 3.86], [5.11, 5.43, 3.86], [7.15, 9.94, 4.49], [5.11, 8.01, 5.15], [5.11, 1.56, 5.17], [7.15, 6.08, 5.82], [5.11, 10.59, 6.44], [5.11, 4.14, 6.48], [7.15, 2.19, 7.12], [5.11, 0.26, 7.75], [5.11, 6.71, 7.76], [7.15, 11.23, 8.39], [5.11, 9.28, 9.05], [5.11, 2.83, 9.08], [7.15, 7.35, 9.76], [5.11, 11.88, 10.34], [5.11, 5.45, 10.38], [7.15, 3.42, 11.03], [5.11, 1.46, 11.69], [5.11, 8.06, 11.79], [7.14, 12.44, 12.34], [5.11, 4.0, 12.69], [5.11, 10.64, 12.85], [5.11, 0.09, 14.11], [5.11, 6.87, 14.22], [5.11, 4.26, 15.22], [7.13, 6.26, 15.78], [7.15, 12.52, 15.78], [5.11, 8.29, 16.43], [7.15, 3.6, 17.0], [7.11, 10.07, 17.07], [5.11, 11.98, 17.74], [7.17, 1.02, 18.42], [7.14, 7.53, 18.37], [5.11, 2.98, 19.05], [7.16, 4.93, 19.7], [7.13, 11.38, 19.73], [5.11, 6.87, 20.37], [7.15, 2.34, 20.99], [7.15, 8.79, 21.03], [5.11, 10.73, 21.67], [7.15, 12.66, 22.3], [7.15, 6.22, 22.31], [5.11, 1.69, 22.93], [7.15, 3.64, 23.61], [7.15, 10.08, 23.64], [5.11, 5.57, 24.31], [7.15, 1.03, 24.87], [7.15, 7.46, 24.93], [5.11, 9.49, 25.58], [7.15, 11.4, 26.22], [7.15, 4.86, 26.34], [5.11, 0.45, 26.89], [1.02, 10.78, 15.64]], "top_of_the_easiest_route_A": [[3.06, 11.27, 1.95], [1.02, 10.69, 28.38], [1.02, 3.98, 28.72], [7.15, 11.27, 1.95], [5.11, 10.69, 28.38], [5.11, 3.98, 28.72], [3.06, 8.68, 0.65], [3.06, 2.18, 0.86], [1.02, 6.67, 1.2], [1.02, 0.28, 1.24], [3.06, 4.71, 1.86], [3.06, 8.88, 27.26], [3.06, 2.26, 27.37], [3.06, 12.73, 28.6], [3.06, 6.12, 28.77], [7.15, 8.68, 0.65], [7.15, 2.18, 0.86], [5.11, 6.67, 1.2], [5.11, 0.28, 1.24], [7.15, 4.71, 1.86], [7.15, 8.88, 27.26], [7.15, 2.26, 27.37], [7.15, 12.73, 28.6], [7.15, 6.12, 28.77], [3.06, 7.37, 3.22], [3.06, 3.53, 4.54], [3.06, 12.56, 5.8], [3.06, 8.68, 7.12], [3.06, 4.81, 8.42], [3.04, 0.92, 9.65], [3.04, 9.98, 10.92], [3.05, 6.07, 12.38], [3.01, 2.31, 13.78], [3.06, 8.99, 14.14], [1.02, 1.57, 16.5], [1.02, 5.58, 17.77], [1.03, 9.38, 19.14], [1.04, 0.36, 20.36], [1.03, 4.25, 21.66], [1.02, 8.12, 23.0], [1.02, 12.02, 24.25], [1.02, 2.96, 25.48], [1.02, 6.89, 26.94], [7.15, 7.36, 3.22], [7.15, 3.53, 4.54], [7.15, 12.56, 5.79], [7.15, 8.68, 7.11], [7.14, 4.81, 8.42], [7.14, 0.91, 9.71], [7.17, 9.98, 10.94], [7.14, 6.07, 12.38], [7.14, 2.3, 13.76], [7.1, 9.04, 14.21], [5.12, 1.58, 16.48], [5.12, 5.55, 17.78], [5.11, 9.38, 19.16], [5.12, 0.35, 20.35], [5.11, 4.25, 21.66], [5.12, 8.12, 23.0], [5.11, 12.02, 24.25], [5.11, 2.96, 25.48], [5.11, 6.89, 26.94], [1.02, 9.32, 2.43], [1.02, 2.92, 2.5], [3.06, 0.93, 3.26], [1.02, 11.92, 3.85], [1.02, 5.44, 3.85], [3.06, 9.96, 4.49], [1.02, 8.03, 5.15], [1.02, 1.58, 5.15], [3.06, 6.1, 5.82], [1.02, 10.61, 6.44], [1.01, 4.17, 6.47], [3.05, 2.22, 7.11], [1.01, 0.29, 7.74], [1.01, 6.74, 7.75], [3.05, 11.27, 8.38], [1.01, 9.32, 9.05], [1.0, 2.87, 9.06], [3.06, 7.39, 9.75], [1.01, 11.93, 10.37], [1.01, 5.5, 10.36], [3.05, 3.48, 11.01], [1.0, 1.54, 11.66], [1.01, 8.11, 11.79], [3.04, 12.43, 12.44], [1.0, 4.08, 12.68], [0.98, 10.7, 12.95], [1.01, 0.22, 14.02], [1.0, 6.85, 14.23], [1.01, 4.24, 15.22], [3.06, 6.26, 15.78], [1.03, 8.43, 16.37], [3.07, 3.57, 16.98], [3.11, 10.0, 17.21], [1.08, 11.95, 17.77], [3.09, 0.97, 18.39], [3.07, 7.5, 18.39], [1.04, 2.95, 19.03], [3.07, 4.88, 19.69], [3.08, 11.33, 19.78], [1.03, 6.82, 20.38], [3.08, 2.31, 20.98], [3.07, 8.75, 21.06], [1.03, 10.7, 21.7], [3.07, 12.64, 22.31], [3.07, 6.18, 22.31], [1.03, 1.67, 22.93], [3.07, 3.62, 23.61], [3.07, 10.06, 23.65], [1.03, 5.55, 24.31], [3.07, 1.02, 24.88], [3.07, 7.45, 24.94], [1.02, 9.48, 25.59], [3.07, 11.4, 26.22], [3.07, 4.85, 26.34], [1.02, 0.44, 26.89], [5.11, 9.32, 2.43], [5.11, 2.92, 2.5], [7.15, 0.93, 3.26], [5.11, 11.92, 3.85], [5.1, 5.44, 3.85], [7.15, 9.96, 4.49], [5.1, 8.03, 5.15], [5.11, 1.58, 5.16], [7.15, 6.1, 5.82], [5.1, 10.62, 6.45], [5.1, 4.17, 6.47], [7.15, 2.22, 7.12], [5.1, 0.28, 7.74], [5.1, 6.74, 7.75], [7.14, 11.26, 8.38], [5.11, 9.32, 9.06], [5.1, 2.87, 9.05], [7.15, 7.39, 9.75], [5.1, 11.91, 10.31], [5.1, 5.5, 10.36], [7.13, 3.48, 11.01], [5.08, 1.58, 11.62], [5.1, 8.1, 11.77], [7.11, 12.54, 12.27], [5.09, 4.1, 12.68], [5.13, 10.69, 12.78], [5.0, 0.34, 13.94], [5.1, 6.82, 14.22], [5.12, 4.23, 15.22], [4.87, 10.89, 15.43], [7.14, 6.26, 15.79], [7.25, 12.45, 15.74], [5.13, 8.25, 16.46], [7.16, 3.55, 16.99], [7.12, 10.02, 17.08], [5.13, 11.95, 17.88], [7.16, 0.98, 18.42], [7.16, 7.5, 18.39], [5.12, 2.94, 19.04], [7.16, 4.88, 19.7], [7.17, 11.33, 19.7], [5.12, 6.82, 20.38], [7.16, 2.31, 20.98], [7.16, 8.76, 21.05], [5.12, 10.7, 21.7], [7.16, 12.64, 22.3], [7.16, 6.18, 22.31], [5.12, 1.66, 22.93], [7.16, 3.61, 23.61], [7.16, 10.06, 23.65], [5.11, 5.55, 24.31], [7.16, 1.02, 24.88], [7.16, 7.44, 24.94], [5.11, 9.48, 25.59], [7.15, 11.4, 26.23], [7.15, 4.85, 26.34], [5.11, 0.44, 26.9], [2.02, 11.46, 15.34]]}, "run_times": ["search for forms and paths on the learned potential PET-MAD, 2 runs (175 atoms): 52 to 4,990 s each on 16 vCPUs (AMD EPYC).", "r²SCAN relaxations of forms, paths and saddles in the DFT code, 19 runs (175 atoms): 19 to 121 s each on one H100.", "force constants on the learned potential PET-MAD, from which DFT's optimiser starts, 17 runs (175 atoms): 69 to 622 s each on 8 vCPUs (AMD EPYC, AMD EPYC 9755, Intel Xeon).", "search for forms and paths on the learned potential PET-MAD, 16 runs (107 to 175 atoms): 2 to 551 s each on 8 vCPUs (AMD EPYC, AMD EPYC 9755, Intel Xeon).", "r²SCAN single point, with a search for lower electronic states, in the DFT code, 10 runs (175 to 176 atoms): 45 to 86 s each on one H100.", "PBEsol stresses of the perfect crystal, for its lattice, in the DFT code (4 atoms): 5 s on 16 vCPUs (AMD EPYC).", "PBEsol single point, with a search for lower electronic states, in the DFT code, 3 runs (175 atoms): 21 to 23 s each on one H100.", "RPBE stresses of the perfect crystal, for its lattice, in the DFT code (4 atoms): 5 s on 16 vCPUs (AMD EPYC).", "RPBE single point, with a search for lower electronic states, in the DFT code, 3 runs (175 atoms): 21 to 27 s each on one H100.", "PBEsol single point, with a search for lower electronic states, in the DFT code (176 atoms): 22 s on one H200.", "RPBE single point, with a search for lower electronic states, in the DFT code (176 atoms): 19 s on one H200.", "r²SCAN relaxations of forms, paths and saddles in the DFT code, 3 runs (107 atoms): 210 to 456 s each on 8 vCPUs (AMD EPYC 9755).", "r²SCAN single point, with a search for lower electronic states, in the DFT code, 4 runs (107 to 108 atoms): 334 to 835 s each on 8 vCPUs (AMD EPYC 9755, Intel Xeon).", "PBEsol single point, with a search for lower electronic states, in the DFT code, 3 runs (107 to 108 atoms): 85 to 218 s each on 8 vCPUs (AMD EPYC, AMD EPYC 9755, Intel Xeon).", "RPBE single point, with a search for lower electronic states, in the DFT code, 3 runs (107 to 108 atoms): 95 to 168 s each on 8 vCPUs (AMD EPYC, AMD EPYC 9755)."]}